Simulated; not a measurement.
{"material": "I4₁/a HfGeO₄(001) on P-42₁m BaS₃(001)", "family": "junctions of semiconductors and insulators", "design": {"substrate": "BaS3", "film": "HfGeO4", "fit": 1}, "method": "One abrupt interface between two stoichiometric slabs in vacuum, at 0 K, with the film strained to the substrate. Indices are on the axes of each space group's standard setting. Each crystal was relaxed beforehand in r²SCAN+rVV10 in VASP. The learned potential PET-MAD ranked its faces and endings, and with D3 chose the arrangement, and but for magnetic metals and some other magnets set the film's thinning and inner displacements and each slab's far face, which DFT holds as they are. r²SCAN+rVV10 in our DFT code (PAW, 480 eV, dipole correction) relaxed up to 6 Å on each side of the interface, and the same atoms of each slab alone, for up to three pairs of endings. The values are those of the pair with the highest work of separation less the cost of its two cuts, which is the potential's less what the bare slabs gain in DFT. Band edges are those of the unstrained bulk crystals in HSE06, plus any spin–orbit shift from r²SCAN in VASP, lined up by the atoms' potentials in each slab's middle, and followed to the interface along any field there.", "check_against_measurements": {"summary": "The valence offsets were compared with published measurements on 103 pairs, whatever face was measured, and the conduction offsets on 40, many of them derived from measured gaps. They were 0.91 and 0.93 eV off (root mean square). Half of the valence offsets were within 0.38 eV, but 19 missed by over 1 eV, and the worst by 3.9 eV. Sorted afterwards, those with a face that is said to be made neutral by a partly filled plane, or with a warning of a field, did no better than predicting no change, and those with a gap of over 6 eV were about 1.2 eV off. The work and the dipole are unchecked. About a fifth of the library was added after this comparison: most of its magnets, ordered alloys and semimetals, every crystal of over 24 atoms, and those with Pr, Nd or a noble gas.", "properties": {"valence offset": {"bar": "missed, with a mean error in a change of 0.92 eV, against a bar of 0.35 and 1.76 for predicting no change", "least_change_taken_as_resolved": "0.95 eV"}, "conduction offset": {"bar": "missed, with a mean error in a change of 0.70 eV, against a bar of 0.35 and 1.42 for predicting no change", "least_change_taken_as_resolved": "0.95 eV"}}}, "known_limit": "Our DFT code often warns that a k-mesh, which is shifted off Γ, lacks the crystal's symmetry. For 107 bulk crystals with that warning, the HSE06 gaps were within 0.1 eV of VASP's. Its effect on the slabs is untested.", "warnings": ["Nothing tests how far the two crystals would react in time, or whether this interface could be grown. Other faces, endings or oxygen contents can give very different values."], "caution": "Some of these results are doubtful; see the notes after them.", "substrate": {"formula": "BaS3", "space_group": "P-42_1m", "lattice_lengths_A": [6.869, 6.869, 4.164], "face": "(001)", "cells_in_the_ending": 1, "outer_planes_before_relaxing": "S₂, S at 1.1 Å, Ba₂ at 2.0 Å, S at 2.9 Å (the cut goes through a plane of S₄, and leaves it partly filled, with S₂)", "on_the_relaxed_bare_face": "each element's outermost atom lies at a depth of 0.0 Å for S and 1.8 Å for Ba", "hse06_gap_eV": 2.45, "r2scan_rvv10_gap_without_spin_orbit_coupling_eV": 1.77, "spin_orbit_coupling_included": true, "bare_ionisation_energy_eV": 6.47, "bare_electron_affinity_eV": 4.02}, "film": {"formula": "HfGeO4", "space_group": "I4_1/a", "lattice_lengths_A": [4.846, 4.846, 10.453], "face": "(001)", "cells_in_the_ending": 1, "outer_planes_before_relaxing": "O₂, HfGe at 0.9 Å, O₂ at 1.7 Å, O₂ at 2.6 Å", "on_the_relaxed_bare_face": "each element's outermost atom lies at a depth of 0.0 Å for O, 0.7 Å for Ge and 1.0 Å for Hf", "note": "The lattice lengths are the unstrained crystal's, and the bare levels the strained film's.", "hse06_gap_eV": 6.24, "r2scan_rvv10_gap_without_spin_orbit_coupling_eV": 5.04, "spin_orbit_coupling_included": true, "bare_ionisation_energy_eV": 8.9, "bare_electron_affinity_eV": 2.66}, "fit": "2 cells of HfGeO₄(001) on 1 of BaS₃(001), with [1-10] along [100], in 47.2 Å² and 124 atoms; the film is strained by +0.2% and +0.2% in the plane and −0.2% along its normal", "values": {"valence_offset_eV": -2.41, "conduction_offset_eV": 1.38, "work_of_separation_J_per_m2": 0.51, "shortest_distance_across_A": 2.59, "interface_dipole_eV": 0.02, "alignment": "straddling (type I), with the lower conduction edge in BaS₃ and the higher valence edge in BaS₃"}, "standard_errors": {}, "definitions": {"valence_offset_eV": "The film's valence edge less the substrate's.", "conduction_offset_eV": "The film's conduction edge less the substrate's.", "work_of_separation_J_per_m2": "The energy to part the interface into two relaxed slabs, with the film still strained.", "shortest_distance_across_A": "The shortest distance between an atom of the substrate and one of the film.", "interface_dipole_eV": "How far joining raises the film's levels against the substrate's, from where a common vacuum level puts them."}, "search": ["the learned potential PET-MAD, with D3's dispersion, relaxed 32 placings, and has a work of separation of 0.50 J/m² for this one", "BaS₃ ends, before relaxing and in one cell of its face, in S₂, S at 1.1 Å, Ba₂ at 2.0 Å, S at 2.9 Å (the cut goes through a plane of S₄, and leaves it partly filled, with S₂)", "HfGeO₄ ends, before relaxing and in one cell of its face, in O₂, HfGe at 0.9 Å, O₂ at 1.7 Å, O₂ at 2.6 Å"], "other_endings": [], "bonding": "shortest distance across 2.59 Å (O–S, the film's atom first); contacts within 1.17 times their covalent radii and 0.7 Å of both atoms' shortest: Hf–S 4.2 per nm² at 2.65–2.67 Å, O–Ba 4.2 per nm² at 2.74–2.85 Å", "structure": {"cell_A": [[6.869, 0.0, 0.0], [0.0, 6.869, 0.0], [0.0, 0.0, 53.76]], "symbols": "S S S Ba Ba S S S S S S Ba Ba S S S S S S Ba Ba S S S S S S Ba Ba S S S S S S Ba Ba S S S O O Hf Ge O O O O Hf Ge O O O O Hf Ge O O O O Hf Ge O O O O Hf Ge O O O O Hf Ge O O O O Hf Ge O O O O Hf Ge O O O O Hf Ge O O O O Hf Ge O O O O Hf Ge O O O O Hf Ge O O O O Hf Ge O O O O Hf Ge O O", "substrate_atoms": 40, "positions_from_the_learned_potential_A": [[1.2, 4.65, 7.16], [5.65, 2.23, 7.15], [6.86, 3.44, 8.33], [6.86, 0.01, 9.02], [3.43, 3.44, 9.02], [3.44, 0.0, 9.89], [2.2, 1.24, 10.99], [4.67, 5.63, 10.99], [1.24, 4.68, 11.25], [5.62, 2.19, 11.25], [6.87, 3.43, 12.37], [0.0, 0.0, 13.23], [3.43, 3.43, 13.23], [3.43, 0.0, 14.09], [2.2, 1.23, 15.21], [4.67, 5.64, 15.21], [1.23, 4.67, 15.4], [5.64, 2.2, 15.4], [0.0, 3.43, 16.53], [0.0, 0.0, 17.39], [3.43, 3.43, 17.39], [3.43, 0.0, 18.26], [2.2, 1.23, 19.38], [4.67, 5.64, 19.38], [1.23, 4.67, 19.57], [5.64, 2.2, 19.57], [0.0, 3.43, 20.69], [0.0, 0.0, 21.56], [3.43, 3.43, 21.56], [3.52, 6.78, 22.33], [2.25, 1.18, 23.36], [4.67, 5.57, 23.57], [1.46, 4.35, 24.2], [5.58, 2.23, 23.76], [6.72, 3.34, 25.05], [0.15, 0.01, 25.4], [3.56, 3.94, 26.82], [3.4, 0.6, 26.56], [1.74, 1.3, 27.63], [5.06, 6.83, 27.66], [1.58, 0.65, 46.61], [1.86, 3.9, 46.61], [1.72, 5.71, 45.64], [1.72, 2.27, 45.89], [6.66, 5.45, 44.95], [3.65, 5.97, 44.95], [1.9, 4.33, 43.93], [1.53, 0.21, 43.92], [0.0, 3.99, 43.11], [3.44, 3.99, 43.11], [3.78, 5.51, 42.26], [6.53, 5.91, 42.26], [1.37, 4.21, 41.36], [2.06, 0.34, 41.36], [1.72, 2.27, 40.49], [1.72, 5.71, 40.49], [3.22, 5.36, 39.62], [0.22, 6.05, 39.62], [1.94, 0.9, 38.75], [1.5, 3.65, 38.75], [3.44, 3.99, 37.88], [0.0, 3.99, 37.88], [0.35, 5.49, 37.01], [3.09, 5.93, 37.01], [1.37, 0.77, 36.14], [2.06, 3.77, 36.14], [1.72, 5.71, 35.27], [1.72, 2.27, 35.27], [6.66, 5.38, 34.4], [3.64, 6.05, 34.41], [1.92, 4.32, 33.51], [1.53, 0.22, 33.5], [0.0, 3.99, 32.65], [3.44, 3.99, 32.66], [3.75, 5.52, 31.82], [6.54, 5.92, 31.8], [1.41, 4.15, 30.89], [2.01, 0.33, 30.81], [1.78, 2.24, 30.11], [1.63, 5.66, 29.96], [3.14, 5.34, 29.13], [0.07, 5.75, 29.14], [5.02, 4.09, 46.61], [5.29, 0.46, 46.61], [5.15, 2.27, 45.64], [5.15, 5.71, 45.89], [3.22, 2.01, 44.95], [0.21, 2.53, 44.95], [5.34, 0.9, 43.93], [4.97, 3.65, 43.92], [3.44, 0.56, 43.11], [0.0, 0.56, 43.11], [0.34, 2.07, 42.26], [3.09, 2.47, 42.26], [4.8, 0.77, 41.36], [5.5, 3.77, 41.36], [5.16, 5.71, 40.49], [5.16, 2.27, 40.49], [6.66, 1.93, 39.62], [3.65, 2.62, 39.62], [5.37, 4.34, 38.75], [4.94, 0.21, 38.75], [0.0, 0.56, 37.88], [3.44, 0.56, 37.88], [3.78, 2.06, 37.01], [6.52, 2.49, 37.01], [4.8, 4.21, 36.14], [5.5, 0.34, 36.14], [5.16, 2.27, 35.27], [5.16, 5.71, 35.27], [3.23, 1.93, 34.41], [0.21, 2.6, 34.4], [5.35, 0.89, 33.5], [4.95, 3.66, 33.51], [3.44, 0.56, 32.68], [0.0, 0.55, 32.67], [0.33, 2.06, 31.8], [3.12, 2.46, 31.82], [4.86, 0.78, 30.83], [5.45, 3.83, 30.89], [5.08, 5.74, 30.11], [5.24, 2.31, 29.99], [6.79, 2.23, 29.17], [3.73, 2.61, 29.14]], "relaxed_positions_A": [[1.2, 4.65, 7.16], [5.65, 2.23, 7.15], [6.86, 3.44, 8.33], [6.86, 0.01, 9.02], [3.43, 3.44, 9.02], [3.44, 0.0, 9.89], [2.2, 1.24, 10.99], [4.67, 5.63, 10.99], [1.24, 4.68, 11.25], [5.62, 2.19, 11.25], [6.87, 3.43, 12.37], [0.0, 0.0, 13.23], [3.43, 3.43, 13.23], [3.43, 0.0, 14.09], [2.2, 1.23, 15.21], [4.67, 5.64, 15.21], [1.23, 4.67, 15.4], [5.64, 2.2, 15.4], [0.0, 3.43, 16.53], [0.0, 0.0, 17.39], [3.43, 3.43, 17.39], [3.43, 0.0, 18.26], [2.2, 1.23, 19.38], [4.67, 5.64, 19.38], [1.23, 4.67, 19.57], [5.64, 2.2, 19.57], [0.0, 3.43, 20.69], [0.0, 0.0, 21.56], [3.43, 3.43, 21.56], [3.49, 6.78, 22.32], [2.25, 1.2, 23.36], [4.66, 5.58, 23.57], [1.47, 4.39, 24.21], [5.57, 2.26, 23.78], [6.73, 3.35, 25.07], [0.13, 0.03, 25.37], [3.61, 3.89, 26.71], [3.39, 0.55, 26.55], [1.74, 1.28, 27.61], [5.06, 6.84, 27.65], [1.58, 0.65, 46.6], [1.85, 3.89, 46.6], [1.72, 5.71, 45.62], [1.72, 2.27, 45.88], [6.66, 5.45, 44.93], [3.65, 5.97, 44.93], [1.9, 4.33, 43.91], [1.53, 0.21, 43.91], [-0.0, 3.99, 43.1], [3.43, 3.99, 43.1], [3.77, 5.51, 42.25], [6.52, 5.91, 42.25], [1.37, 4.21, 41.34], [2.06, 0.34, 41.34], [1.72, 2.27, 40.48], [1.72, 5.71, 40.48], [3.22, 5.36, 39.61], [0.22, 6.05, 39.61], [1.93, 0.9, 38.74], [1.5, 3.64, 38.74], [3.44, 3.99, 37.87], [0.0, 3.99, 37.87], [0.34, 5.49, 37.0], [3.09, 5.93, 37.0], [1.37, 0.77, 36.13], [2.06, 3.77, 36.13], [1.72, 5.71, 35.26], [1.72, 2.27, 35.26], [6.66, 5.38, 34.4], [3.64, 6.05, 34.41], [1.92, 4.32, 33.5], [1.52, 0.22, 33.5], [0.0, 3.99, 32.63], [3.44, 3.99, 32.64], [3.75, 5.53, 31.81], [6.54, 5.92, 31.8], [1.43, 4.16, 30.88], [2.0, 0.33, 30.8], [1.78, 2.25, 30.08], [1.64, 5.66, 29.94], [3.16, 5.34, 29.12], [0.07, 5.74, 29.15], [5.01, 4.09, 46.6], [5.29, 0.46, 46.6], [5.15, 2.27, 45.62], [5.15, 5.71, 45.88], [3.22, 2.01, 44.93], [0.21, 2.53, 44.93], [5.33, 0.9, 43.91], [4.97, 3.65, 43.91], [3.43, 0.56, 43.1], [-0.0, 0.56, 43.1], [0.34, 2.07, 42.25], [3.09, 2.47, 42.25], [4.8, 0.77, 41.34], [5.5, 3.77, 41.34], [5.15, 5.71, 40.48], [5.15, 2.27, 40.48], [6.65, 1.93, 39.61], [3.65, 2.62, 39.61], [5.37, 4.34, 38.74], [4.94, 0.21, 38.74], [0.0, 0.56, 37.87], [3.43, 0.56, 37.87], [3.78, 2.06, 37.0], [6.52, 2.49, 37.0], [4.8, 4.21, 36.13], [5.5, 0.34, 36.13], [5.15, 2.27, 35.26], [5.15, 5.71, 35.26], [3.23, 1.93, 34.41], [0.2, 2.6, 34.4], [5.35, 0.89, 33.5], [4.95, 3.67, 33.5], [3.44, 0.56, 32.66], [0.0, 0.56, 32.65], [0.33, 2.07, 31.8], [3.12, 2.45, 31.81], [4.87, 0.78, 30.82], [5.43, 3.83, 30.89], [5.08, 5.74, 30.08], [5.23, 2.31, 29.97], [6.79, 2.25, 29.17], [3.72, 2.61, 29.13]], "largest_force_eV_per_A": 0.023}, "notes_on_the_results": {"warnings": ["BaS₃'s bare levels, and so the dipole, are those of its partly filled plane, and may be far from a real surface's. So may the line-up, where the crystals hardly bond.", "The joined cell has rearranged, moving an atom of S in BaS₃ by 1.3 Å, and another search could end elsewhere."]}, "run_times": ["structure search with the learned potential PET-MAD and D3 (124 atoms): 309 s on 16 vCPUs (AMD EPYC).", "r²SCAN+rVV10 potentials and edges of a bulk crystal in our DFT code, 2 runs (8 to 12 atoms): 6 to 10 s each on 16 vCPUs (AMD EPYC, Intel Xeon).", "HSE06 band edges of a bulk crystal in our DFT code, 2 runs (8 to 12 atoms): 11 to 15 s each on 16 vCPUs (AMD EPYC, Intel Xeon).", "r²SCAN+rVV10 relaxation of a slab in our DFT code, 3 runs (40 to 124 atoms): 21 to 221 s each on 16 vCPUs (AMD EPYC).", "r²SCAN+rVV10 single point of a slab in our DFT code, 3 runs (40 to 124 atoms): 25 to 159 s each on 16 vCPUs (AMD EPYC)."]}